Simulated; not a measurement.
{"formula": "Sr3Al2(SeO3)6", "space_group": "R-3c", "property": "Bader charges", "method": {"name": "r²SCAN, with Bader's analysis of the density", "program": "our DFT code", "known_error": "In our tests on over 100 crystals, our DFT code's and VASP's mean charges of an element differed by 0.01 e in the median, and by about 0.3 e at most, in perchlorates, where our DFT code's match a calculation with all the electrons."}, "notes": ["Sites are numbered by element in the order of the structure's list, and are given only where an element's atoms differ by 0.05 e or more.", "A Bader charge is not an oxidation state: in a salt it's usually smaller, and in an alloy it also counts how the atoms share the space.", "Our own script averages the atoms' charges, and gives any maximum of the density on a bond between two like atoms of a non-metal or metalloid to those atoms.", "The remaining notes are on the crystal's structure and ground state.", "The gap in r²SCAN is typically 20 to 30% too narrow, by our tests."], "values": {"mean_charges_e": {"Sr": 1.7, "Al": 2.61, "Se": 2.05, "O": -1.26}, "charges_of_unlike_sites_e": {"O1": -1.3, "O2": -1.18, "O3": -1.3}, "mean_basin_volumes_Å3": {"Sr": 16.9, "Al": 3.3, "Se": 15.9, "O": 14.8}}, "structure": {"cell": {"a": 8.732, "c": 38.166}, "sites": [["Sr", "18e", 0.4131, 0, 0.25], ["Al", "6a", 0, 0, 0.25], ["Al", "6b", 0, 0, 0], ["Se", "36f", 0.0039, 0.2825, 0.6948], ["O", "36f", 0.0239, 0.1833, 0.0308], ["O", "36f", 0.0578, 0.2357, 0.3865], ["O", "36f", 0.092, 0.2061, 0.2208]], "relaxed_in": "r²SCAN", "starting_structure": "a guess, made by putting other elements into another crystal's structure, and relaxing or resizing it with learned potentials"}, "ground_state": {"method": "r²SCAN", "program": "our DFT code", "energy_above_hull_meV_per_atom": 0, "magnetic_order": "none"}, "run_times": {"this_property": ["Our DFT code, r²SCAN single point with Bader charges (58 atoms, 49 k-points): 44 s on 16 vCPUs (Intel Xeon)."]}}